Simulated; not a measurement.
{"title": "Ordered monolayers of R–NH₂ (R = octadecyl) on bare Ru(10-10)", "method": "Plane-wave PAW DFT in VASP 6.6.1, at 0 K with no vibrations. rev-vdW-DF2 relaxed the structures, and r²SCAN+rVV10, optB88-vdW and BEEF-vdW are single points on those. The three vdW-DFs use VASP's recommended PAW datasets at 500 eV, and r²SCAN+rVV10 harder ones at 600 eV. The single points have real-space projectors, a dipole correction and on a metal a finer mesh of k-points than the relaxations. Smearing is Gaussian, of 0.15 eV on a metal and otherwise 0.03, and energies are extrapolated to none. At each density, rigid molecules with extended chains were packed from random starts, the learned potential PET-MAD-S with D3 relaxed and varied the best of those, and DFT relaxed the lowest few. The free molecule is the lowest of up to four conformers, with its chain extended.", "known_errors": "This kind of calculation missed our marks against measured monolayers, each of which was compared at its measured density, or else at the one with the lowest energy per molecule. For 33 layers the change of work function was off by 0.5 to 0.6 eV (69 to 87%, by the functional), mostly too negative, which is about as poor as guessing one value. Only 8 of those were measured from a clean face, and there rev-vdW-DF2 was off by 0.4 eV (56%). The tilts of 22 were off by 23° (109%), mostly too large. The thicknesses of 13 were off by 18%, and the densities of 18 by 19%, both mostly too small. The energies are unchecked. A second, harder search of 55 random layers found a packing over 0.1 eV lower for 3 of them, by up to 0.3 eV (16%). It moved their changes of work function, which depend strongly on the packing, by about 0.14 eV (12%) on average, and by up to 1.6 eV. Finer k-points moved 16 layers' energies by at most 0.02 eV (0.3% on average). The layer is a perfect crystal with at most three molecules in its cell, on a flat face. So small a cell can space the heads unevenly, which overstates a layer's crowding. A real layer has disordered chains, domains and pinholes, and may rebuild the face, as thiolates do on Cu, Ag and Au by binding adatoms. The search started from the stated form of the head, with acidic protons free to move, so another form may be lower. No barrier to forming the layer, or to its falling apart, was calculated. The energies leave out the entropy that a gas loses on binding, and any solvent, so they don't by themselves say which density forms. ", "face": {"name": "bare Ru(10-10)", "made": "The slab was cut from the bulk crystal, with 8 atomic layers. The lowest 4 are held at the bulk's places. It keeps the lattice constants of r²SCAN+rVV10, and was relaxed again in each layer's own cell.", "caveat": "In r²SCAN+rVV10 this slab is slightly lower with weak magnetic moments, which are probably an artefact of the functional. The values here are with no spin."}, "molecule": {"formula": "C₁₈H₃₉N", "smiles": "NCCCCCCCCCCCCCCCCCC", "R": "octadecyl"}, "equation": "R–NH₂ → RNH₂*", "notation": "* marks what is on the face, and a negative energy is downhill from the clean face and the gas. A tilt is from the face's normal, and the thickness runs from the clean face's highest atom to each molecule's highest, both other than H, and is averaged over the cell's molecules. The change of work function is that of the vacuum level over the face, against that under the slab.", "layers": [{"molecules_per_nm²": 4.36, "area_per_molecule_Å²": 22.9, "molecules_in_the_cell": 1, "k_points": "8×10", "energy_of_the_equation_per_molecule_eV": {"rev-vdW-DF2": -2.74, "r²SCAN+rVV10": -2.89, "optB88-vdW": -3.35, "BEEF-vdW": -1.99}, "energy_per_area_in_rev-vdW-DF2_eV_per_nm²": -11.9, "change_of_work_function_eV": {"rev-vdW-DF2": -2.75, "r²SCAN+rVV10": -2.78, "optB88-vdW": -2.74, "BEEF-vdW": -2.69}, "work_function_of_the_clean_slab_eV": {"rev-vdW-DF2": 5.06, "r²SCAN+rVV10": 4.85, "optB88-vdW": 5.05, "BEEF-vdW": 4.97}, "tilt_of_each_tail_degrees": [41], "thickness_Å": 19.1, "gauche_bonds_within_the_cell's_tails": 0, "each_molecule's_bonds_to_the_face_Å": ["N–Ru 2.20"], "packings_relaxed_with_the_potential": 80, "DFT's_other_packings_above_it_eV_per_molecule": [0.02, 0.03]}, {"molecules_per_nm²": 3.49, "area_per_molecule_Å²": 28.7, "molecules_in_the_cell": 2, "k_points": "4×8", "energy_of_the_equation_per_molecule_eV": {"rev-vdW-DF2": -2.78, "r²SCAN+rVV10": -2.99, "BEEF-vdW": -1.88}, "energy_per_area_in_rev-vdW-DF2_eV_per_nm²": -9.7, "change_of_work_function_eV": {"rev-vdW-DF2": -2.61, "r²SCAN+rVV10": -2.63, "BEEF-vdW": -2.54}, "work_function_of_the_clean_slab_eV": {"rev-vdW-DF2": 5.04, "r²SCAN+rVV10": 4.83, "BEEF-vdW": 4.96}, "tilt_of_each_tail_degrees": [54, 55], "thickness_Å": 15.3, "gauche_bonds_within_the_cell's_tails": 0, "each_molecule's_bonds_to_the_face_Å": ["N–Ru 2.22", "N–Ru 2.19"], "packings_relaxed_with_the_potential": 80, "DFT's_other_packings_above_it_eV_per_molecule": [0.05, 0.08], "notes_on_the_results": {"doubts": ["optB88-vdW gave no energy, since one of its runs didn't converge or stopped."]}}], "between_the_densities": {"molecules_per_nm²_with_the_lowest_energy_per_molecule": {"rev-vdW-DF2": 3.49, "r²SCAN+rVV10": 3.49, "BEEF-vdW": 4.36}, "one_density_is_within_0.05_eV_of_the_lowest_in_every_method": false, "energy_of_each_added_molecule_eV": {"from 3.49 to 4.36 per nm²": {"rev-vdW-DF2": -2.6, "r²SCAN+rVV10": -2.5, "BEEF-vdW": -2.4}}, "note": "An added molecule's energy is a small difference between two layers, which magnifies their errors several times."}, "structure_of_one_layer": {"molecules_per_nm²": 4.36, "cell_Å": [[5.394, 0.0, 0.0], [0.0, 4.252, 0.0], [0.0, 0.0, 54.0]], "atoms_Å": ["Ru 0.00 1.06 1.00 held", "Ru 1.35 3.19 1.78 held", "Ru 1.35 1.06 3.34 held", "Ru 2.70 3.19 4.11 held", "Ru 2.70 1.07 5.72", "Ru 4.05 3.20 6.49", "Ru 4.04 1.07 8.03", "Ru -0.00 3.17 8.74", "Ru 2.70 1.06 1.00 held", "Ru 4.05 3.19 1.78 held", "Ru 4.05 1.06 3.34 held", "Ru 0.00 3.19 4.11 held", "Ru 0.00 1.06 5.73", "Ru 1.35 3.20 6.49", "Ru 1.35 1.08 8.02", "Ru 2.70 3.18 8.81", "N 2.60 -0.20 10.83", "C 2.66 -1.01 12.06", "C 4.08 -1.42 12.43", "C 4.11 -2.14 13.78", "C 5.50 -2.51 14.28", "C 5.48 -3.19 15.65", "C 6.86 -3.54 16.19", "C 6.83 -4.19 17.57", "C 8.21 -4.56 18.11", "C 8.17 -5.20 19.50", "C 9.56 -5.57 20.03", "C 9.52 -6.20 21.42", "C 10.90 -6.57 21.96", "C 10.85 -7.19 23.36", "C 12.23 -7.56 23.92", "C 12.17 -8.17 25.32", "C 13.54 -8.53 25.89", "C 13.48 -9.13 27.29", "C 14.86 -9.49 27.85", "H 1.70 0.29 10.73", "H 3.33 0.53 10.80", "H 2.02 -1.89 11.91", "H 2.22 -0.43 12.91", "H 4.52 -2.04 11.62", "H 4.72 -0.51 12.48", "H 3.49 -3.05 13.72", "H 3.61 -1.50 14.54", "H 6.12 -1.59 14.34", "H 6.00 -3.17 13.54", "H 4.86 -4.10 15.60", "H 4.96 -2.52 16.37", "H 7.48 -2.63 16.23", "H 7.37 -4.22 15.48", "H 6.19 -5.10 17.53", "H 6.32 -3.51 18.28", "H 8.71 -5.25 17.40", "H 8.84 -3.65 18.14", "H 7.68 -4.50 20.21", "H 7.53 -6.10 19.47", "H 10.05 -6.27 19.33", "H 10.20 -4.67 20.06", "H 9.03 -5.50 22.13", "H 8.87 -7.10 21.40", "H 11.54 -5.67 21.98", "H 11.39 -7.28 21.26", "H 10.21 -8.10 23.34", "H 10.35 -6.49 24.06", "H 12.87 -6.66 23.93", "H 12.72 -8.28 23.23", "H 11.67 -7.46 26.00", "H 11.53 -9.07 25.30", "H 14.19 -7.63 25.90", "H 14.04 -9.25 25.21", "H 12.98 -8.41 27.97", "H 12.84 -10.03 27.28", "H 15.50 -8.60 27.93", "H 15.37 -10.21 27.19", "H 14.78 -9.95 28.85"]}, "run_times": ["rev-vdW-DF2 relaxation of a molecule in VASP, with the learned potential PET-MAD-S choosing the steps, 2 runs (58 atoms): 467 to 495 s each on 32 vCPUs (AMD EPYC).", "single points of a molecule in VASP, in rev-vdW-DF2, optB88-vdW, BEEF-vdW (58 atoms): 461 s on 32 vCPUs (AMD EPYC).", "single points of a molecule in VASP, in r²SCAN+rVV10 (58 atoms): 605 s on 32 vCPUs (AMD EPYC).", "search over packings with the learned potential PET-MAD-S and D3 (74 atoms): 299 s on 16 vCPUs (AMD EPYC).", "rev-vdW-DF2 relaxation in VASP, with the learned potential PET-MAD-S choosing the steps, 6 runs (74 to 156 atoms): 1,413 to 11,936 s each on 32 vCPUs (AMD EPYC).", "rev-vdW-DF2 relaxation in VASP, with the learned potential PET-MAD-S choosing the steps, 6 runs (16 to 40 atoms): 765 to 6,596 s each on 16 vCPUs (AMD EPYC, Intel Xeon).", "single points in VASP, in rev-vdW-DF2, optB88-vdW, BEEF-vdW, 5 runs (40 to 156 atoms): 3,172 to 13,588 s each on 32 vCPUs (AMD EPYC, Intel Xeon).", "single points in VASP, in rev-vdW-DF2, optB88-vdW, BEEF-vdW, 3 runs (16 to 40 atoms): 4,962 to 21,509 s each on 16 vCPUs (AMD EPYC, Intel Xeon).", "single points in VASP, in r²SCAN+rVV10, 3 runs (16 to 74 atoms): 3,833 to 16,940 s each on 32 vCPUs (AMD EPYC).", "single points in VASP, in rev-vdW-DF2, with spin, 2 runs (74 to 156 atoms): 1,154 to 4,341 s each on 32 vCPUs (AMD EPYC).", "search over packings with the learned potential PET-MAD-S and D3 (156 atoms): 666 s on 32 vCPUs (AMD EPYC).", "single points in VASP, with no result as it ran out of memory: 2,502 s on 16 vCPUs (Intel Xeon).", "single points in VASP, with no result as it ran out of memory: 7,243 s on 32 vCPUs (AMD EPYC).", "single points in VASP, in r²SCAN+rVV10 (156 atoms): 16,609 s on 60 vCPUs (AMD EPYC)."]}